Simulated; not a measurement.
{"series": "Ordered monolayers: R = dodecyl; bare Ir(111); 5.24 molecules per nm²", "what_changes": "the head", "about": "These values are gathered from the members' own records, and the series may have further members that aren't given here. A pair of members is compared in the methods that have both. The methods disagree on it if two put it in opposite orders, each by more than any stated margin, and it's otherwise too close to tell if one is within that margin. Signs are counted likewise. A percentage is null where the mean size is within the margin. Agreement between methods doesn't show that they're right.", "quantities": [{"quantity": "the energy of the equation, per molecule, in eV"}, {"quantity": "the change of work function, in eV", "methods_and_checks": ["Plane-wave PAW DFT in VASP 6.6.1, at 0 K with no vibrations. rev-vdW-DF2 relaxed the structures, and r²SCAN+rVV10, optB88-vdW and BEEF-vdW are single points on those. These calculations missed our marks against measured monolayers, as their changes of work function are off by 69 to 87%, mostly too negative, and their energies are unchecked. A second, harder search of 55 random layers found a packing over 0.1 eV lower for 3 of them, by up to 0.3 eV (16%). It moved their changes of work function, which depend strongly on the packing, by about 0.14 eV (12%) on average, and by up to 1.6 eV."], "members": [{"member": "R–COOH → RCOO* + ½ H₂", "optB88-vdW": -2.32, "BEEF-vdW": -2.18}, {"member": "R–NH₂ → RNH₂*", "optB88-vdW": -3.69, "BEEF-vdW": -3.64}, {"member": "R–OH → RO* + ½ H₂", "optB88-vdW": -1.19, "BEEF-vdW": -1.04}, {"member": "R–PO(OH)₂ → RPO₃* + H₂", "optB88-vdW": -1.99, "BEEF-vdW": -1.83}, {"member": "R–PO(OH)₂ → RPO₃H* + ½ H₂", "optB88-vdW": -2.67, "BEEF-vdW": -2.53}, {"member": "R–SH → RS* + ½ H₂", "optB88-vdW": -2.32, "BEEF-vdW": -2.19}, {"member": "R–SO₃H → RSO₃* + ½ H₂", "optB88-vdW": -3.43, "BEEF-vdW": -3.28}], "agreement": {"margin": 0.3, "all methods": {"on_each_member's_sign": {"agree": 7, "disagree": 0}, "on_each_pair's_order": {"agree": 18, "disagree": 0, "too_close_to_tell": 3}}}}]}